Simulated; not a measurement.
{"series": "Adsorption of the monoaminosilanes on α-cristobalite SiO₂(101) with 4.9 Si–CH₃ per nm²", "what_changes": "the amino group", "about": "These values are gathered from the members' own records, and the series may have further members that aren't given here. A pair of members is compared in the methods that have both. The methods disagree on it if two put it in opposite orders, each by more than any stated margin, and it's otherwise too close to tell if one is within that margin. Signs are counted likewise. A percentage is null where the mean size is within the margin. Agreement between methods doesn't show that they're right.", "quantities": [{"quantity": "adsorption energy, in eV", "methods_and_checks": ["Plane-wave PAW DFT, with one adsorbate in a periodic slab's cell. A learned potential proposed the poses, r²SCAN+rVV10 relaxed the best, and the other functionals took its lowest structure, which they relaxed again on metals and left as it was elsewhere, so another form may be lower in them. Each value is for the lowest structure found in which the adsorbate stays whole, counted from the clean slab and the free adsorbate, and is negative for binding. A member that reacted in every start, or in effect in its lowest structure, is missing. Reactions weren't searched for and no barrier was calculated, so a member with no remark on a lower product may be only metastable too. Members can also differ in their cell, as each one's coverage shows, and unlike surfaces in their slab's thickness and in how fully they're ended."], "members": [{"member": "SiH3(NMe2)", "note": "0.6 per nm²; no bond to the surface; its class is unchecked against measurements", "r²SCAN+rVV10": -0.34, "rev-vdW-DF2": -0.32, "RPBE-D3": -0.38, "HSE06-D3": -0.39, "ωB97M-V": -0.38}, {"member": "SiH3(NiPr2)", "note": "0.6 per nm²; no bond to the surface; its class is unchecked against measurements", "r²SCAN+rVV10": -0.42, "rev-vdW-DF2": -0.4, "RPBE-D3": -0.45, "HSE06-D3": -0.5, "ωB97M-V": -0.5}, {"member": "SiH3(NSi2H6)", "note": "0.6 per nm²; no bond to the surface; its class is unchecked against measurements", "r²SCAN+rVV10": -0.34, "rev-vdW-DF2": -0.33, "RPBE-D3": -0.38, "HSE06-D3": -0.47, "ωB97M-V": -0.42}], "agreement": {"margin": 0.05, "all methods": {"on_each_member's_sign": {"agree": 3, "disagree": 0}, "on_each_pair's_order": {"agree": 1, "disagree": 0, "too_close_to_tell": 2}}, "rev-vdW-DF2 against r²SCAN+rVV10": {"on_each_member's_sign": {"agree": 3, "disagree": 0}, "on_each_pair's_order": {"agree": 2, "disagree": 0, "too_close_to_tell": 1}, "mean_difference": 0.0167, "mean_absolute_difference_as_percent_of_the_mean_size": 4.5, "mean_absolute_difference_in_changes_between_members_as_percent_of_their_mean_size": 12.5}, "RPBE-D3 against r²SCAN+rVV10": {"on_each_member's_sign": {"agree": 3, "disagree": 0}, "on_each_pair's_order": {"agree": 2, "disagree": 0, "too_close_to_tell": 1}, "mean_difference": -0.0367, "mean_absolute_difference_as_percent_of_the_mean_size": 10.0, "mean_absolute_difference_in_changes_between_members_as_percent_of_their_mean_size": 12.5}, "HSE06-D3 against r²SCAN+rVV10": {"on_each_member's_sign": {"agree": 3, "disagree": 0}, "on_each_pair's_order": {"agree": 1, "disagree": 0, "too_close_to_tell": 2}, "mean_difference": -0.0867, "mean_absolute_difference_as_percent_of_the_mean_size": 23.6, "mean_absolute_difference_in_changes_between_members_as_percent_of_their_mean_size": 100.0}, "ωB97M-V against r²SCAN+rVV10": {"on_each_member's_sign": {"agree": 3, "disagree": 0}, "on_each_pair's_order": {"agree": 2, "disagree": 0, "too_close_to_tell": 1}, "mean_difference": -0.0667, "mean_absolute_difference_as_percent_of_the_mean_size": 18.2, "mean_absolute_difference_in_changes_between_members_as_percent_of_their_mean_size": 50.0}}}]}